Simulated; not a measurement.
{"formula": "LuTa6Cl18", "space_group": "R-3", "property": "effective masses", "method": {"name": "r²SCAN+rVV10 without spin–orbit coupling or phonons, as the bare bands' conductivity masses, averaged over each edge's carriers at 300 K", "program": "The DFT code and BoltzTraP2 26.3.1"}, "notes": ["A carrier's mass is the harmonic mean over directions.", "The distance to the next band is the least at one k-point, among the states within 0.1 eV of the edge.", "The moments are held in their order, which a real crystal may have lost at 300 K. Another order, even of nearly the same energy, can halve or double a heavy mass.", "Values are capped at 50 mₑ. A heavier mass is only rough, and the interpolation's noise can make it far too light.", "The remaining notes are on the crystal's structure and ground state.", "r²SCAN+rVV10 can choose the wrong magnetic order, or give one to a crystal that really has none."], "caution": "Some of these results are doubtful; see the notes after them.", "values": {"electron_mass_mₑ": "over 50", "electron_masses_by_direction_mₑ": {"in the ab plane": "over 50", "along c": "over 50"}, "electron_density_of_states_mass_mₑ": 12, "effective_density_of_conduction_states_at_300_K_per_cm3": 1e+21, "distance_to_the_next_conduction_band_of_its_spin_eV": 1.17, "hole_mass_mₑ": "over 50", "hole_masses_by_direction_mₑ": {"in the ab plane": "over 50", "along c": "over 50"}, "hole_density_of_states_mass_mₑ": 9.8, "effective_density_of_valence_states_at_300_K_per_cm3": 7.6e+20, "distance_to_the_next_valence_band_of_its_spin_eV": 1.16}, "structure": {"cell": {"a": 9.197, "c": 25.087}, "sites": [["Lu", "3a", 0, 0, 0], ["Ta", "18f", 0.042, 0.1995, 0.5473], ["Cl", "18f", 0.0306, 0.2442, 0.9407], ["Cl", "18f", 0.0489, 0.2344, 0.389], ["Cl", "18f", 0.0524, 0.2462, 0.1674]], "relaxed_in": "r²SCAN+rVV10", "starting_structure": "a guess, made by putting other elements into another crystal's structure, and relaxing or resizing it with learned potentials"}, "ground_state": {"method": "r²SCAN+rVV10", "program": "dft", "energy_above_hull_meV_per_atom": 0, "magnetic_order": "antiferromagnetic"}, "notes_on_the_results": {"notes": ["Electrons: 57 mₑ in the ab plane and 830 along c, with a harmonic mean of 83. Their density-of-states mass, with all bands and valleys, is 11.9 mₑ. At the edge's own wavevector, the next band of its spin lies 1.23 eV higher. Among the states within 0.1 eV of the edge, that vertical distance falls to about 1.17 eV.", "Holes: 63 mₑ in the ab plane and 530 along c, with a harmonic mean of 89. Their density-of-states mass, with all bands and valleys, is 9.75 mₑ. At the edge's own wavevector, the next band of its spin lies 1.22 eV lower. Among the states within 0.1 eV of the edge, that vertical distance falls to about 1.16 eV.", "The gap of these bands, 0.28 eV, is well under HSE06's, 0.68, so their edges may be other states than the real ones, or have other shapes.", "The magnetic cell is twice as large as the crystal's primitive cell. That folds the bands, so the next band can be the same one, brought from another wavevector.", "The remaining notes are on the crystal's structure and ground state.", "Each spin is spread over several atoms or lies between them. The spin density's absolute value adds up to 1.15 μB per formula unit, and the moments within atomic spheres, without their signs, to 0.57. The state that counts as parallel spins has a net moment of 1.00 μB per formula unit.", "The ground state's band edges weren't searched for again with spin–orbit coupling, so its gap with that may be too wide.", "In r²SCAN+rVV10, a gap as narrow as this crystal's is often half the real one, or less."], "on_the_method": {"known_error": "We have no test on magnets or on bands as narrow as its electrons' and holes', whose masses depend strongly on the functional, and whose real carriers often hop as small polarons."}}, "run_times": {"this_property": ["r²SCAN+rVV10 single point with band energies, 4 runs (50 atoms, 32 k-points, spin-polarised): from 2.1 min (bands at 9 k-points) to 6.2 min (bands at 320 k-points) on 16 vCPUs (Intel Xeon), summing to 19 min.", "r²SCAN+rVV10 single point with band energies (50 atoms, 32 k-points, bands at 1 k-point, spin-polarised): 78 s on 4 vCPUs (Intel Xeon).", "BoltzTraP2, band interpolation and Boltzmann transport (50 atoms, 4 bands, 12 irreducible k-points): 2 s on 4 vCPUs (AMD EPYC).", "Together these used 5.3 vCPU-hours."]}}